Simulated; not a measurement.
{"formula": "Ca4IrIn", "space_group": "P-1", "property": "Bader charges", "method": {"name": "r²SCAN, with Bader's analysis of the density", "program": "our DFT code", "known_error": "In our tests on over 100 crystals, our DFT code's and VASP's mean charges of an element differed by 0.01 e in the median, and by about 0.3 e at most, in perchlorates, where our DFT code's match a calculation with all the electrons."}, "notes": ["Sites are numbered by element in the order of the structure's list, and are given only where an element's atoms differ by 0.05 e or more.", "A Bader charge is not an oxidation state: in a salt it's usually smaller, and in an alloy it also counts how the atoms share the space.", "Our own script averages the atoms' charges, and gives any maximum of the density on a bond between two like atoms of a non-metal or metalloid to those atoms.", "Electrons between the atoms, as in an electride, count as an atom's unless the density has a maximum there.", "The values leave out spin–orbit coupling."], "caution": "The crystal's structure or ground state is in some doubt; see the notes after the results.", "structure": {"cell": {"a": 6.08, "b": 7.997, "c": 8.482, "alpha": 113.41, "beta": 102.84, "gamma": 98.42}, "sites": [["Ca", "2i", 0.0415, 0.2761, 0.4617], ["Ca", "2i", 0.1406, 0.2003, 0.8377], ["Ca", "2i", 0.362, 0.6243, 0.2712], ["Ca", "2i", 0.4236, 0.0737, 0.218], ["Ir", "2i", 0.285, 0.0023, 0.4986], ["In", "2i", 0.2244, 0.6446, 0.8741]], "relaxed_in": "r²SCAN", "starting_structure": "a guess, made by putting other elements into another crystal's structure, and relaxing or resizing it with learned potentials"}, "values": {"mean_charges_e": {"Ca": 1.23, "Ir": -2.23, "In": -2.69}, "charges_of_unlike_sites_e": {"Ca1": 1.19, "Ca2": 1.24, "Ca3": 1.26, "Ca4": 1.22}, "mean_basin_volumes_Å3": {"Ca": 17.8, "Ir": 38.7, "In": 68.3}}, "ground_state": {"method": "r²SCAN", "program": "our DFT code", "energy_above_hull_meV_per_atom": 0, "magnetic_order": "none"}, "notes_on_the_results": {"notes": ["The remaining notes are on the crystal's structure and ground state.", "Learned potentials relaxed some other structures of this formula and put them higher, and DFT didn't calculate them, so one may still be lower."]}, "run_times": {"this_property": ["Our DFT code, r²SCAN single point with Bader charges (12 atoms, 288 k-points): 31 s on 16 vCPUs (AMD EPYC)."]}}